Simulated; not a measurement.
{"formula": "LaY3Ag4", "space_group": "P4/mmm", "property": "magnetic ground state among collinear orders", "method": {"name": "r²SCAN", "program": "dft", "known_error": "On metals with no moment on V to Ni or in an f shell in our tests, it told rightly whether a magnet has a net moment or is an antiferromagnet in 4 of 7, gave moments to 7 of 18 that have no magnetic order, and made weak magnets' moments several times too large. Its competing phases and elements may have used any of our builds. Put on one zero, their energies agreed within 0.13 meV per atom in nine of ten, but about one magnetic run in fifty ended in another state."}, "notes": ["The moments are spins alone, and a site's is that within a sphere whose radius is about 0.4 of its atom's shortest bond.", "The polarisation is averaged over about 0.1 eV."], "caution": "Some of these results are doubtful; see the notes after them.", "values": {"magnetic_order": "ferromagnetic", "kind_of_order_is_decided_in_this_method": false, "net_moment_μB_per_formula_unit": 0.1, "magnetisation_T": 0.006, "site_moments_μB": {"La": 0.07}, "spin_polarisation_at_fermi_level_percent": 3, "list_of_orders": [{"order": "parallel spins", "energy_meV_per_magnetic_atom": 0}, {"order": "no moments", "energy_meV_per_magnetic_atom": 3.2}]}, "structure": {"cell": {"a": 3.655, "c": 14.809}, "sites": [["La", "1a", 0, 0, 0], ["Y", "1b", 0, 0, 0.5], ["Y", "2g", 0, 0, 0.2571], ["Ag", "2h", 0.5, 0.5, 0.142], ["Ag", "2h", 0.5, 0.5, 0.3779]], "relaxed_in": "r²SCAN", "starting_structure": "a guess, made by putting other elements into another crystal's structure, and relaxing or resizing it with learned potentials"}, "ground_state": {"method": "r²SCAN", "program": "dft", "energy_above_hull_meV_per_atom": 4}, "notes_on_the_results": {"notes": ["By their coarse meshes of k-points, the list's energies can be several meV off.", "The magnetic order is undecided, since the lowest states are too close to rank with confidence. The values are for one of them. DFT often gives a metal weak moments that the real one lacks, so this one's may not be real.", "No state is clearly lower than this one, of those found from six collinear starts. The list's distances and energies, per La, are from rougher runs with fewer k-points, on the structure relaxed from parallel spins. With the two compared states relaxed and with the full k-points, the best other state lies 0.3 meV per La higher. One rougher run, whose opposed spins are slight within the atomic spheres, ended 0.1 meV per La above parallel spins, and isn't counted among the other states."]}}